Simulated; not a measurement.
{"property": "nucleation of a metal on a surface: a small cluster, flat against heaped", "metal": "Ru", "atoms": 5, "substrate": "Si(111), with one CH₃ on each top Si atom", "series": ["Ru clusters on Si(111), with one CH₃ on each top Si atom, by the number of atoms", "Clusters of 5 atoms on Si(111), with one CH₃ on each top Si atom, by the metal", "Clusters of 5 Ru atoms, by the substrate"], "slab": "The slab was cut from the bulk crystal, with 3 bilayers and an H-capped back. The lowest bilayer and its H are held. Its cell has 99 atoms. A cluster on top may be only metastable, and bindings can't be compared between metals here.", "method": "Plane-wave PAW DFT, with a dipole correction, a 2×2 k-mesh and 0.03 eV of Gaussian smearing, from which the energies are extrapolated to none. r²SCAN+rVV10 (cutoff 510 eV) chose the structures. PBEsol (510 eV) and rev-vdW-DF2 (510 eV) relaxed those again wherever they give a value, with no wider search. All are on r²SCAN+rVV10's lattice. In the DFT code each final energy had a search for lower electronic states with collinear spins, which doesn't try every magnetic order. There is no spin–orbit, zero-point or thermal term, and no vibrations were calculated. The free atom is in each method's lowest state, which needn't be the real atom's.", "search": "The learned potentials PET-MAD-S v1.6.0 and PET-OMat-S v1.0.0 (with D3) and a third one relaxed 582 random, grown and altered starts, some of them as deep as the lone adatom, and any that split or came within 4.3 Å of its periodic image was dropped. r²SCAN+rVV10 at 450 eV on a 1×1 k-mesh shifted off Γ began to relax 37 of their low structures, and went on with 16, of which 9 had the full settings. A potential also chose some of the relaxations' steps, but every structure here ends on DFT's own forces (at most 0.06 eV/Å, or 0.08 in the other relaxed methods). The lone adatom was relaxed from a structure that another search had found.", "definitions": "A cluster is heaped if an atom sits on top of others, or stands over 1.2 Å above one and clearly further from the slab, so an upright one counts. Any other is called flat, and can be tilted, puckered or even three-dimensional. Either may be a saddle. One under which a bond of the slab has parted counts apart, as reacted. Reactions, alloying and defects weren't searched for. But for their difference, the energies are of the lower of flat and heaped, and a positive binding is a gain.", "known_errors": "This method missed our own marks against measurements. In r²SCAN+rVV10, dimers' binding on metals had a median error of 47% (0.09 eV; always guessing the measured median gives 34%), too strong in 6 of 14, with the right sign in 10 of 11 changes over 0.1 eV. Lone atoms' binding, nearly all on metals, had a median error of 26% (0.53 eV; always guessing the measured median gives 15%), too strong in 21 of 26, with the right sign in 48 of 62 changes over 0.1 eV. Whether the flat cluster of six is the lower gave the observed wetting in 50 of 59 pairs, and wrongly said 'wets' in 9 and 'does not wet' in 0, while guessing that metals alone are wetted gets 50. No nitride, silica or passivated face was among these. A search of twice the effort from another seed, on 25 random pairs of this sort, ended over 0.1 eV lower for 8 of 129 structures and as much higher for 1 (by at most 1.2 eV, or 11% of that one's binding against free atoms). It found 6 forms that the first hadn't, and missed 3. With a denser mesh (and a metal one layer thicker) or a wider sheet, the binding per atom of 12 clusters of four against free atoms moved by at most 0.09 eV (2%). Heaped less flat moved by at most 0.11 eV (10% of its mean size), but for one case whose new search missed the lowest heap, by 2.0 eV.", "doubts": ["Some of these results are doubtful; see the notes after them."], "note": "Its flat form's atoms differ in height by 1.8 Å, so that form isn't a level layer.", "energies_eV": {"heaped less flat, for the whole cluster (positive if flat is lower)": {"r²SCAN+rVV10": 13.91, "PBEsol": 15.35, "rev-vdW-DF2": 12.66}, "binding per atom, against lone adatoms": {"r²SCAN+rVV10": 1.04, "PBEsol": 1.05, "rev-vdW-DF2": 1.15}, "binding of the last atom, against a lone adatom": {"r²SCAN+rVV10": 1.53, "PBEsol": 1.47, "rev-vdW-DF2": 1.65}, "energy per atom over the bulk metal": {"r²SCAN+rVV10": 0.7, "PBEsol": 0.38, "rev-vdW-DF2": 0.81}, "binding per atom, against free atoms": {"r²SCAN+rVV10": 5.97, "PBEsol": 7.39, "rev-vdW-DF2": 6.35}, "binding against two clusters, of 3 and 2 atoms": {"r²SCAN+rVV10": 2.84, "PBEsol": 2.58, "rev-vdW-DF2": 2.9}}, "agreement_on_the_sign": {"heaped less flat, for the whole cluster (positive if flat is lower)": "all 3 methods agree", "binding per atom, against lone adatoms": "all 3 methods agree"}, "reacted_over_the_lowest_intact_in_r²SCAN+rVV10_eV": 0.1, "structures_in_r²SCAN+rVV10": {"surface_cell_ang": [[11.53, 0.0], [-5.77, 9.99]], "flat": {"shape": "three-dimensional", "raised_atoms": 0, "distances_between_neighbours_ang": [2.74, 2.81, 2.84, 2.96], "each_atom's_nearest_in_the_slab_ang": ["Si 2.37, Si 2.40, Si 2.40, Si 2.41, Si 2.43, Si 2.59", "Si 2.34, Si 2.45, Si 2.51, Si 2.51, Si 2.54, Si 2.61", "Si 2.30, Si 2.40, Si 2.40, Si 2.48, Si 2.49, Si 2.51", "Si 2.32, Si 2.37, Si 2.42, Si 2.49, Si 2.52, Si 2.53", "Si 2.33, Si 2.35, Si 2.42, Si 2.46, Si 2.47, Si 2.48"], "heights_over_the_clean_slab's_highest_atom_but_H_ang": [-3.14, -4.47, -2.79, -4.56, -4.62], "largest_move_of_a_slab_atom_but_H_ang": 0.72, "atoms'_Hirshfeld_moments_muB": [0.0, 0.0, 0.0, 0.1, 0.0], "moment_of_the_cell_muB": 0.5, "work_function_eV": 3.27, "binding_within_the_cluster_lifted_off_and_frozen_eV": 7.52, "binding_of_that_frozen_cluster_to_the_slab_eV": 22.34, "distance_to_its_periodic_image_ang": 6.4, "atoms_from_its_middle_ang": ["Ru -2.93 -0.38 0.78", "Ru -1.08 1.31 -0.55", "Ru 0.89 -0.11 1.12", "Ru 2.55 1.31 -0.65", "Ru 0.56 -2.13 -0.70"], "nearest_slab_atoms_ang": ["Si 0.90 2.19 1.04", "Si 0.73 2.57 -1.35", "Si 0.75 -4.41 -1.09", "Si -1.49 -1.05 -1.06", "Si 4.68 2.27 -1.08", "Si -5.09 -1.20 1.31", "Si -1.18 0.79 1.93", "Si -2.98 -2.36 2.14", "Si -0.94 -1.67 1.22", "Si 2.75 -1.10 -0.71", "Si -1.24 -3.22 -1.95", "Si 0.71 0.08 -1.80", "Si 3.06 -1.22 1.58", "Si 2.81 1.00 2.26", "Si 1.06 -2.27 2.39", "Si -3.25 2.43 -1.14", "Si 2.77 3.46 -1.96", "Si -3.10 2.17 1.14", "Si -1.33 3.51 -1.94", "Si 2.61 -3.24 -1.90", "Si 4.53 0.08 -1.90", "Si -3.27 0.23 -1.91", "Si -5.00 1.01 2.06", "Si -5.10 -1.07 -1.04", "Si 4.62 2.20 1.30", "Si 0.84 -4.39 1.31"]}, "heaped": {"shape": "three-dimensional", "raised_atoms": 2, "distances_between_neighbours_ang": [2.24, 2.26, 2.27, 2.28, 2.45, 2.46, 2.46, 2.48, 3.2, 3.2], "each_atom's_nearest_in_the_slab_ang": ["H 1.94, C 2.51", "H 2.07, H 2.16, C 2.48", "H 2.02, H 2.13, C 2.38", "H 3.97", "H 3.94"], "heights_over_the_clean_slab's_highest_atom_but_H_ang": [2.13, 2.09, 2.2, 4.12, 4.08], "largest_move_of_a_slab_atom_but_H_ang": 0.36, "bader_charge_e": 0.13, "atoms'_Hirshfeld_moments_muB": [-0.2, 0.2, 0.0, -0.3, 0.4], "moment_of_the_cell_muB": 0.0, "highest_filled_and_lowest_empty_level_on_the_mesh_from_the_vacuum_eV": [-3.72, -3.55], "binding_within_the_cluster_lifted_off_and_frozen_eV": 14.4, "binding_of_that_frozen_cluster_to_the_slab_eV": 1.55, "distance_to_its_periodic_image_ang": 9.1, "atoms_from_its_middle_ang": ["Ru -0.16 1.43 -0.80", "Ru -1.31 -0.54 -0.83", "Ru 1.14 -0.64 -0.72", "Ru 0.73 0.84 1.20", "Ru -0.40 -1.09 1.16"], "nearest_slab_atoms_ang": ["H 0.36 1.96 -2.59", "H 0.85 -1.44 -2.56", "H -1.76 -1.58 -2.57", "H 2.04 -0.03 -2.56", "H -2.34 0.16 -2.60", "C 1.80 -1.03 -2.98", "H -1.43 2.44 -2.56", "C -2.54 -0.87 -2.96", "C -0.43 2.69 -2.95", "H 2.63 -1.72 -2.85", "H -0.16 3.70 -2.65", "H -3.54 -1.17 -2.66", "H 2.48 2.19 -2.50", "H -0.24 -3.22 -2.48"]}, "reacted": {"shape": "three-dimensional", "distances_between_neighbours_ang": [2.86, 2.97, 3.02, 3.04], "each_atom's_nearest_in_the_slab_ang": ["Si 2.26, Si 2.35, Si 2.45, Si 2.47, Si 2.49, Si 2.49", "Si 2.23, Si 2.33, Si 2.41, Si 2.43, Si 2.51", "Si 2.32, Si 2.39, Si 2.45, Si 2.45, Si 2.48, Si 2.50", "Si 2.38, Si 2.41, Si 2.42, Si 2.43, Si 2.45, Si 2.50", "Si 2.32, Si 2.41, Si 2.42, Si 2.42, Si 2.43, Si 2.56"], "heights_over_the_clean_slab's_highest_atom_but_H_ang": [-2.88, -2.74, -4.57, -4.51, -2.65], "slab_bonds_parted": {"Si–Si": 5}, "largest_move_of_a_slab_atom_but_H_ang": 1.12, "atoms'_Hirshfeld_moments_muB": [0.0, 0.0, 0.0, 0.0, 0.0], "moment_of_the_cell_muB": 0.0, "highest_filled_and_lowest_empty_level_on_the_mesh_from_the_vacuum_eV": [-3.27, -3.01], "distance_to_its_periodic_image_ang": 4.8, "atoms_from_its_middle_ang": ["Ru 0.82 0.33 0.59", "Ru 1.67 3.22 0.73", "Ru -1.34 1.16 -1.10", "Ru 0.61 -2.14 -1.04", "Ru -1.75 -2.57 0.82"], "nearest_slab_atoms_ang": ["Si 1.97 1.52 2.13", "Si -3.77 -2.01 1.83", "Si 0.82 1.98 -1.28", "Si 0.14 4.64 1.76", "Si 2.03 -1.66 0.84", "Si 2.17 -0.38 -1.35", "Si 0.13 -0.13 -2.46", "Si -0.56 2.34 0.90", "Si 0.38 -3.69 0.82", "Si -1.81 -1.29 -1.23", "Si -1.60 -0.16 0.98", "Si 2.24 -3.30 -2.41", "Si 4.03 2.69 0.69", "Si 0.05 -1.57 2.11", "Si -3.50 2.31 -1.25", "Si 0.38 -4.49 -1.73", "Si -1.62 3.33 -2.31", "Si -3.74 -4.19 0.71", "Si -1.70 -5.09 1.54", "Si -3.47 0.05 -2.30", "Si -1.56 -3.38 -2.39", "Si 2.31 3.40 -2.38", "Si 2.19 5.62 -1.61"]}}, "lone_adatom": {"binding_against_the_free_atom_eV": {"r²SCAN+rVV10": 4.93, "PBEsol": 6.33, "rev-vdW-DF2": 5.2}, "in_r²SCAN+rVV10": {"each_atom's_nearest_in_the_slab_ang": ["Si 2.43, Si 2.43, Si 2.43, Si 2.46, Si 2.72, Si 2.72"], "heights_over_the_clean_slab's_highest_atom_but_H_ang": [-4.27], "largest_move_of_a_slab_atom_but_H_ang": 0.1, "bader_charge_e": -0.4, "atoms'_Hirshfeld_moments_muB": [1.0], "moment_of_the_cell_muB": 2.0, "highest_filled_and_lowest_empty_level_on_the_mesh_from_the_vacuum_eV": [-3.65, -3.18]}}, "free_atom's_unpaired_electrons": {"r²SCAN+rVV10": 4.0, "PBEsol": 4.0, "rev-vdW-DF2": 4.0, "HSE06+D3(BJ)": 4.0}, "bulk_metal_cohesive_energy_eV": {"r²SCAN+rVV10": 6.67, "PBEsol": 7.77, "rev-vdW-DF2": 7.16}, "clean_slab_in_r²SCAN+rVV10": {"band_edges_from_the_vacuum_on_a_3x3_mesh_through_Gamma_eV": [-3.96, -2.72]}, "other_runs": "Those of the lone adatom, the clean slab and the other references are in this pair's record of two atoms, and each smaller cluster's in its own.", "notes_on_the_results": {"doubts": ["The lone adatom lies 4.3 Å below the slab's highest atom but H, and so in the surface or a hollow of it.", "An atom of the flat cluster of 4 lies 4.6 Å below the slab's highest atom but H, and so in the surface or a hollow of it.", "Under the flat cluster, a slab atom over 4.5 Å away moved by 0.6 Å, so its energy may include a change of the surface itself.", "An atom of the flat cluster lies 4.6 Å below the slab's highest atom but H, and so in the surface or a hollow of it.", "The cluster that the energies use lies wholly beneath the slab's top layer, so they say nothing of how the metal binds to this surface or wets it.", "The flat cluster lies down in the surface or beneath it, and the heaped one higher, so heaped less flat compares two places, and isn't a preference of shape.", "With 3 Ru a reacted structure lies lower in r²SCAN+rVV10, so the intact ones that the energies use are only metastable."]}, "run_times": ["relaxations with a learned potential, and not DFT, 4 runs (104 atoms): 2 to 27 s each on one shared H100.", "search for a cluster's structures on the learned potential PET-MAD-S v1.6.0 (104 atoms): 659 s on 8 vCPUs (AMD EPYC).", "search for a cluster's structures on the learned potential PET-OMat-S v1.0.0 (104 atoms): 818 s on 8 vCPUs (AMD EPYC).", "r²SCAN+rVV10 points of a first look at a cluster (first steps chosen on PET-MAD-S v1.6.0, corrected to them), in the DFT code, 8 runs (104 atoms): 145 to 452 s each on 8 vCPUs (AMD EPYC, Intel Xeon).", "r²SCAN+rVV10 points of a first look at a cluster (first steps chosen on PET-OMat-S v1.0.0, corrected to them), in the DFT code, 8 runs (104 atoms): 141 to 478 s each on 8 vCPUs (AMD EPYC, Intel Xeon).", "r²SCAN+rVV10 points of a first look at a cluster, in the DFT code, 4 runs (104 atoms): 515 to 614 s each on 8 vCPUs (AMD EPYC).", "r²SCAN+rVV10 points that relax a cluster (first steps chosen on PET-OMat-S v1.0.0, corrected to them), in the DFT code, 4 runs (104 atoms): 53 to 1,173 s each on 8 vCPUs (AMD EPYC).", "r²SCAN+rVV10 points that relax a cluster (first steps chosen on PET-MAD-S v1.6.0, corrected to them), in the DFT code, 4 runs (104 atoms): 141 to 1,101 s each on 8 vCPUs (AMD EPYC).", "r²SCAN+rVV10 points that relax a cluster, in the DFT code, 2 runs (104 atoms): 252 to 324 s each on 8 vCPUs (AMD EPYC).", "r²SCAN+rVV10 points that relax a cluster, with the search for lower states, in the DFT code (104 atoms): 1,265 s on 16 vCPUs (AMD EPYC).", "search for a cluster's structures at the lone adatom's depth, on the learned potential PET-MAD-S v1.6.0, 3 runs (104 atoms): 167 to 300 s each on 16 vCPUs (AMD EPYC, Intel Xeon).", "search for a cluster's structures at the lone adatom's depth, on the learned potential PET-OMat-S v1.0.0, 3 runs (104 atoms): 167 to 279 s each on 16 vCPUs (AMD EPYC).", "r²SCAN+rVV10 points that relax a cluster, with the search for lower states (first steps chosen on PET-MAD-S v1.6.0, corrected to them), in the DFT code (104 atoms): 369 s on 16 vCPUs (AMD EPYC).", "r²SCAN+rVV10 points that relax a cluster, with the search for lower states (first steps chosen on PET-OMat-S v1.0.0, corrected to them), in the DFT code, 3 runs (104 atoms): 456 to 1,076 s each on 16 vCPUs (AMD EPYC, Intel Xeon).", "r²SCAN+rVV10 points of a first look at a cluster (first steps chosen on PET-MAD-S v1.6.0, corrected to them), in the DFT code, 9 runs (104 atoms): 24 to 34 s each on one H100.", "r²SCAN+rVV10 points of a first look at a cluster (first steps chosen on PET-OMat-S v1.0.0, corrected to them), in the DFT code, 8 runs (104 atoms): 23 to 29 s each on one H100.", "r²SCAN+rVV10 points that relax a cluster (first steps chosen on PET-MAD-S v1.6.0, corrected to them), in the DFT code, 2 runs (104 atoms): 20 to 28 s each on one H100.", "r²SCAN+rVV10 points that relax a cluster (first steps chosen on PET-OMat-S v1.0.0, corrected to them), in the DFT code, 4 runs (104 atoms): 16 to 28 s each on one H100.", "r²SCAN+rVV10 points that relax a cluster, with the search for lower states (first steps chosen on PET-OMat-S v1.0.0, corrected to them), in the DFT code, 2 runs (104 atoms): 44 to 51 s each on one H100.", "r²SCAN+rVV10 points that relax a cluster, with the search for lower states (first steps chosen on PET-MAD-S v1.6.0, corrected to them), in the DFT code, 2 runs (104 atoms): 45 to 82 s each on one H100.", "PBEsol points that relax a cluster, with the search for lower states (first steps chosen on PET-MAD-S v1.6.0, corrected to them), in the DFT code (104 atoms): 31 s on one H100.", "rev-vdW-DF2 points that relax a cluster, with the search for lower states (first steps chosen on PET-MAD-S v1.6.0, corrected to them), in the DFT code (104 atoms): 62 s on one H100.", "r²SCAN+rVV10 single points of a cluster lifted off its slab, with the search for lower states, in the DFT code (5 atoms): 32 s on one H100.", "PBEsol points that relax a cluster, with the search for lower states, in the DFT code (104 atoms): 459 s on 16 vCPUs (AMD EPYC).", "rev-vdW-DF2 points that relax a cluster, with the search for lower states, in the DFT code (104 atoms): 384 s on 16 vCPUs (AMD EPYC).", "r²SCAN+rVV10 single points of a cluster lifted off its slab, with the search for lower states, in the DFT code (5 atoms): 1,126 s on 8 vCPUs (AMD EPYC)."]}